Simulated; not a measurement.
{"step": "AlH2(acac)* → AlH(acac)* + H*", "abbreviations": {"acac": "acetylacetonate, C5H7O2"}, "face": "Ru(0001)", "method": "r²SCAN+rVV10 single points in two plane-wave PAW programs, our DFT code and VASP 6.6.1 (at 600 eV, mostly on its GW or hard potentials, with real-space projectors and from a rough start in RPBE), on a saddle and the minima on its two sides, as rev-vdW-DF2 made them from a learned potential's path. They share the slab of 64 atoms, the k-mesh and the smearing. Both values are without spin, so that they can be compared. rev-vdW-DF2 found no moment at the saddle, though r²SCAN may have a lower, magnetic state. The minima needn't be the lowest states of the reactants and products, and a star marks what is adsorbed. This tests the programs, and says nothing of the functional's own error.", "bonded": {"before": "Al to 3 Ru; O to 1 Ru; H to 1 Ru (×2)", "top": "Al to 3 Ru; O to 1 Ru; H to 1 Ru (×2)", "after": "Al to 3 Ru; O to 1 Ru; H to 1 Ru; H to 3 Ru"}, "top_above_the_minimum_before_it_eV": {"our DFT code": 0.069, "VASP": 0.071, "difference": "0.002 eV, of values near zero"}, "top_above_the_minimum_after_it_eV": {"our DFT code": 0.028, "VASP": 0.028, "difference": "0.000 eV, of values near zero"}, "run_times": ["r²SCAN+rVV10 single point on a slab in our DFT code, with a search for lower electronic states, 3 runs (81 atoms): 178 to 397 s each on 16 vCPUs (AMD EPYC, Intel Xeon)."]}